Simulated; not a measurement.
{"material": "amorphous Si₅₆Mg₄₄ oxynitride with 28% N", "family": "silicate, aluminate and oxynitride glasses", "design": {"Al": 0, "Mg": 44, "Sr": 0, "La": 0, "Y": 0, "Sc": 0, "Ta": 0, "Ti": 0, "nitrogen": 28}, "nominal_atomic_percent": {"Si": 23.64, "Mg": 18.58, "O": 41.6, "N": 16.18}, "method": "One small cell of this glass, which a learned potential quenched from the melt. r²SCAN in the DFT code relaxed the atoms without spin, in a cell whose volume the potential had set, and HSE06 was run on the result. A gap lies between a cell's highest filled and lowest empty levels at Γ, so tail and defect states count. The formation energy is from the elements' crystals and O₂ and N₂ molecules, with no correction. The quench is many orders of magnitude faster than any real melt's, and the glass has no hydrogen or pores, so a deposited film may be denser or lighter. This composition may crystallise, unmix or lose nitrogen when it is really melted.", "check_against_measurements": "None of these values has been checked against measurements.", "atoms_in_the_cell": {"Mg": 15, "N": 14, "O": 34, "Si": 20}, "shows_crystalline_order": false, "formation_energy_ev_per_atom": -2.343, "r2scan_gap_ev": 2.804, "hse06_gap_ev": 3.708, "relaxation": {"converged": true, "steps": 5, "energy_change_ev": -0.153, "largest_force_left_ev_per_angstrom": 0.05}, "structure_from_the_learned_potential": {"cubic_cell_side_angstrom": 10.04, "positions_angstrom": {"Mg": [[6.002, 4.745, 0.296], [7.033, 8.967, 3.671], [2.227, 0.909, 2.944], [0.151, 4.77, 5.885], [6.913, 1.32, 5.998], [7.58, 3.405, 2.241], [5.167, 9.164, 7.668], [0.727, 7.173, 7.312], [2.935, 8.369, 5.0], [7.918, 6.967, 5.718], [2.126, 9.645, 7.709], [4.464, 3.58, 2.95], [0.268, 1.599, 0.141], [0.819, 7.339, 0.438], [7.865, 6.751, 8.683]], "N": [[3.724, 3.341, 7.457], [4.086, 1.439, 2.499], [9.325, 0.683, 6.86], [1.527, 1.564, 8.317], [2.345, 6.917, 3.701], [4.751, 2.713, 4.834], [6.146, 0.38, 0.716], [5.756, 3.148, 1.378], [4.563, 8.465, 9.549], [3.966, 6.007, 8.407], [0.17, 0.494, 4.101], [2.713, 6.791, 0.907], [6.65, 3.122, 6.888], [9.439, 3.341, 8.227]], "O": [[4.894, 5.182, 6.038], [2.679, 4.505, 2.311], [6.418, 7.065, 7.215], [8.315, 9.718, 2.15], [4.7, 5.789, 2.771], [8.482, 5.271, 6.708], [5.992, 0.343, 4.499], [5.869, 8.016, 2.041], [0.111, 8.006, 2.611], [6.905, 9.99, 7.491], [1.927, 7.967, 8.77], [6.803, 7.0, 4.103], [7.271, 4.863, 8.961], [8.48, 2.819, 3.956], [9.028, 8.179, 7.776], [0.42, 3.661, 0.78], [9.88, 5.97, 9.362], [7.261, 8.092, 9.922], [0.86, 0.283, 1.551], [7.083, 5.484, 1.86], [4.12, 7.853, 6.437], [8.495, 8.847, 5.089], [3.271, 0.187, 4.531], [0.996, 2.806, 3.175], [3.837, 0.566, 7.524], [1.74, 5.442, 6.825], [3.847, 1.835, 9.861], [1.909, 4.329, 9.076], [0.432, 2.737, 5.746], [0.276, 5.433, 2.646], [9.944, 6.512, 4.982], [8.495, 2.04, 1.125], [8.761, 0.231, 9.513], [1.148, 8.853, 6.099]], "Si": [[4.578, 1.141, 4.145], [0.231, 2.07, 7.331], [6.204, 6.514, 2.71], [1.101, 4.12, 2.197], [3.366, 7.308, 9.475], [7.812, 0.629, 0.826], [9.812, 9.631, 5.574], [4.908, 6.52, 6.991], [3.284, 1.893, 8.311], [3.122, 6.189, 2.395], [5.899, 8.681, 0.483], [0.31, 4.416, 9.305], [4.975, 1.693, 1.058], [9.893, 9.638, 2.616], [2.864, 4.786, 7.845], [8.407, 9.684, 7.99], [9.908, 2.207, 4.242], [0.676, 6.756, 3.598], [7.816, 4.081, 7.644], [5.063, 3.527, 6.296]]}}, "structure_relaxed_by_dft": {"cubic_cell_side_angstrom": 10.04, "positions_angstrom": {"Mg": [[5.928, 4.736, 0.23], [6.994, 8.974, 3.677], [2.251, 0.856, 2.936], [0.153, 4.762, 5.917], [6.902, 1.296, 6.035], [7.56, 3.454, 2.206], [5.19, 9.148, 7.661], [0.738, 7.179, 7.266], [2.96, 8.369, 5.001], [7.886, 6.926, 5.703], [2.176, 9.63, 7.691], [4.458, 3.579, 2.954], [0.237, 1.593, 0.149], [0.842, 7.316, 0.383], [7.848, 6.762, 8.703]], "N": [[3.727, 3.341, 7.457], [4.096, 1.406, 2.498], [9.319, 0.681, 6.865], [1.539, 1.538, 8.309], [2.334, 6.919, 3.704], [4.742, 2.711, 4.83], [6.137, 0.407, 0.702], [5.724, 3.176, 1.369], [4.572, 8.465, 9.521], [3.991, 5.996, 8.418], [0.156, 0.493, 4.107], [2.729, 6.812, 0.905], [6.649, 3.113, 6.885], [9.443, 3.341, 8.219]], "O": [[4.93, 5.188, 6.039], [2.681, 4.518, 2.315], [6.42, 7.088, 7.224], [8.293, 9.737, 2.159], [4.692, 5.819, 2.772], [8.48, 5.266, 6.71], [5.975, 0.341, 4.522], [5.833, 8.053, 2.032], [0.079, 8.009, 2.669], [6.923, 9.972, 7.511], [1.94, 7.939, 8.748], [6.804, 7.0, 4.072], [7.252, 4.883, 8.941], [8.532, 2.872, 3.911], [9.055, 8.17, 7.809], [0.44, 3.644, 0.798], [9.87, 5.934, 9.397], [7.263, 8.129, 9.924], [0.851, 0.256, 1.566], [7.053, 5.529, 1.787], [4.116, 7.841, 6.448], [8.499, 8.822, 5.102], [3.257, 0.189, 4.549], [1.051, 2.777, 3.173], [3.866, 0.571, 7.523], [1.733, 5.443, 6.857], [3.846, 1.832, 9.851], [1.929, 4.329, 9.105], [0.439, 2.733, 5.745], [0.272, 5.4, 2.698], [9.948, 6.518, 5.018], [8.485, 2.052, 1.121], [8.769, 0.247, 9.516], [1.143, 8.849, 6.081]], "Si": [[4.567, 1.143, 4.154], [0.239, 2.06, 7.337], [6.189, 6.547, 2.667], [1.119, 4.109, 2.213], [3.386, 7.308, 9.467], [7.793, 0.646, 0.816], [9.805, 9.634, 5.578], [4.921, 6.516, 6.996], [3.303, 1.888, 8.307], [3.123, 6.203, 2.396], [5.885, 8.717, 0.466], [0.328, 4.397, 9.313], [4.963, 1.714, 1.056], [9.859, 9.641, 2.628], [2.875, 4.782, 7.858], [8.414, 9.665, 8.006], [9.926, 2.214, 4.228], [0.675, 6.744, 3.624], [7.795, 4.082, 7.644], [5.068, 3.527, 6.28]]}}, "run_times": ["a learned potential's quench at 7 K/ps in LAMMPS, 4 melts to a run, 4 runs (398 to 405 atoms): 3,755 to 3,980 s each on 4 vCPUs (AMD EPYC).", "a learned potential's quench of 6 small cells in LAMMPS (76 atoms): 263 s on 4 vCPUs (AMD EPYC).", "r²SCAN relaxation, 6 runs (76 to 83 atoms): 20 to 39 s each on 16 vCPUs (Intel Xeon).", "r²SCAN single point, 6 runs (76 to 83 atoms): 8 to 13 s each on 16 vCPUs (Intel Xeon).", "HSE06 single point, 6 runs (76 to 83 atoms): 19 to 48 s each on 16 vCPUs (Intel Xeon)."]}